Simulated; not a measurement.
{"property": "segregation of a dopant, solute or vacancy to a planar fault", "host": "GaP", "host_structure": "zinc-blende", "fault": "antiphase boundary on (1 1 0)", "guest": "a vacancy of P, at a charge of +1", "series": ["Guests on sites of P at the antiphase boundary on (1 1 0) in zinc-blende GaP"], "definition": "A segregation energy is that of the cell with the guest at a site, less that with it at the reference, 8.7 Å from the fault's middle. A negative one means that the fault binds the guest. The two elements change places across the boundary, so that as built like atoms bond, as many of each. As the clean fault relaxed, its two sides moved 0.4 Å sideways from the ideal structure's. The cell has a uniform background of opposite charge, and no free carriers. The record is for this charge alone, which needn't be the stable one.", "method": "r²SCAN in VASP 6.6.1, with plane waves and PAW, in a fixed periodic cell of 216 sites, in which the faults lie 17 Å apart and the guest 10.9 Å from its images. The learned potential PET-MAD, which knows no charge, relaxed 15 starts, with the guest or its neighbours pushed off each site. r²SCAN relaxed every atom, from each ideal site, shaken and without symmetry. It took the PAW files P and Ga, and our own optimiser moved the atoms. Any Bader charges are critic2's, on VASP's grid, and any moments are within the PAW spheres. The plane waves had a cutoff of 350 eV, with Gaussian smearing of 0.01 eV, and energies are taken to zero width. The k-mesh was 2×2×1, shifted off Γ. Each final structure was run with and without spin, unless it had closed shells and a gap of over 0.4 eV, and the lower state kept. HSE06 and PBEsol repeated the main sites as single points on r²SCAN's structures, at 350 and 350 eV. The structures were scaled by 1.001 for PBEsol, which brings the pure host to that functional's own volume. HSE06 began from r²SCAN's spin, at the one k-point (¼, ¼, ¼) and with a coarser grid for the orbitals, and its energies add r²SCAN's change from those to its own mesh and grid. There is no spin–orbit coupling, and no vibration or temperature. Neighbours are listed out to 2.89 Å, or to 1.22 times the nearest one's distance if that is more. The clean fault's and the perfect crystal's values are from smaller cells, with their own meshes and cutoffs. VASP's warning BRMIX is harmless where it comes from starting a charged cell with neutral atoms' densities.", "known_errors": "No segregation energy has been checked against a measurement. Wider or longer cells moved ten guests' energies by 0.003 eV (3%) on average, and at most by 0.019. A search with about three times the starts, and harder shakes, changed one of 32 cases drawn at random by over 0.01 eV: an interstitial H, by 0.08. None of those guests had a lone pair. Any checks and tests that are quoted were made in another program, our DFT code, on like cells. On 33 cases in semiconductors, the two programs' segregation energies differed on average by 0.005 eV (2%) in r²SCAN and 0.004 (2%) in HSE06, and at most by 0.04 of 1.5 eV.", "doubts": ["Some of these results are doubtful; see the notes after them."], "segregation_energy_on_the_site_nearest_the_fault's_middle_eV": {"r2SCAN": -0.83, "HSE06": -0.854, "PBEsol": -0.661}, "agreement": "The methods agree on the sign. They span 0.193, or 25% of their mean size.", "sites": [{"height_ang": -0.96, "segregation_energy_eV": {"r2SCAN": -0.83, "HSE06": -0.854, "PBEsol": -0.661}, "r2SCAN": {"without_the_guest": {"neighbours_ang": "1 P at 2.210, 2 Ga at 2.398, 1 Ga at 2.406"}, "neighbours_ang": "1 P at 1.816, 1 Ga at 2.571, 1 Ga at 2.576, 1 Ga at 2.844", "gap_on_a_mesh_that_misses_the_band_edges_eV": 0.75}}, {"height_ang": -2.93, "segregation_energy_eV": {"r2SCAN": -0.359, "HSE06": -0.347, "PBEsol": -0.374}, "r2SCAN": {"without_the_guest": {"neighbours_ang": "1 Ga at 2.353, 3 Ga at 2.363"}, "neighbours_ang": "1 Ga at 1.835, 1 Ga at 1.971, 1 Ga at 2.628, 1 Ga at 2.633", "gap_on_a_mesh_that_misses_the_band_edges_eV": 0.73}}, {"height_ang": -4.82, "segregation_energy_eV": {"r2SCAN": -0.012}, "r2SCAN": {"without_the_guest": {"neighbours_ang": "2 Ga at 2.367, 2 Ga at 2.378"}, "neighbours_ang": "1 Ga at 2.222, 1 Ga at 2.246, 1 Ga at 2.278, 1 Ga at 2.668", "gap_on_a_mesh_that_misses_the_band_edges_eV": 0.82}}, {"height_ang": -6.78, "segregation_energy_eV": {"r2SCAN": -0.115}, "r2SCAN": {"without_the_guest": {"neighbours_ang": "2 Ga at 2.360, 2 Ga at 2.367"}, "neighbours_ang": "1 Ga at 1.994, 1 Ga at 2.022, 1 Ga at 2.644, 1 Ga at 2.654", "gap_on_a_mesh_that_misses_the_band_edges_eV": 0.87}}, {"height_ang": 8.7, "role": "the reference", "stands_at_eV": 0.0, "r2SCAN": {"without_the_guest": {"neighbours_ang": "2 Ga at 2.368, 2 Ga at 2.374"}, "neighbours_ang": "1 Ga at 2.169, 1 Ga at 2.298, 1 Ga at 2.450, 1 Ga at 2.502", "gap_on_a_mesh_that_misses_the_band_edges_eV": 0.93}}], "clean_fault_r2SCAN": {"energy_mJ_per_m2": 569, "expansion_along_the_normal_ang": 0.016, "volume_for_each_site_ang3": 20.44}, "perfect_crystal_r2SCAN": {"space_group": "F-43m (216)", "unstrained_cell_to_which_the_indices_refer": {"a_ang": 5.466, "b_ang": 5.466, "c_ang": 5.466, "alpha": 90.0, "beta": 90.0, "gamma": 90.0}, "bulk_modulus_at_fixed_shape_and_sites_GPa": 91, "unstrained_gap_on_its_own_denser_mesh_eV": 1.9}, "structures_r2SCAN": {"about": "The atoms are those nearest the guest, in Å from it, with z along the fault's normal.", "cell_ang": [[0.0, 10.933, 0.0], [-11.596, 0.0, 0.0], [0.0, 0.0, 34.819]], "at_a_height_of_-0.96_ang": ["P -0.001 0.768 1.645", "Ga -2.081 -1.503 0.137", "Ga 2.086 -1.506 0.135", "Ga 0.001 1.682 -2.292", "Ga 1.799 2.358 1.866", "Ga -1.799 2.358 1.867", "P -1.909 -2.605 -1.939", "P 1.912 -2.606 -1.941", "Ga 0.000 -0.309 3.770", "P -3.872 0.033 0.019", "P 3.873 0.033 0.019", "P 0.000 0.043 -3.913", "P -1.963 2.841 -1.960", "P 1.964 2.841 -1.961", "Ga -1.907 -3.001 2.012", "Ga 1.908 -3.001 2.012"], "at_the_reference": ["Ga 1.760 1.266 -0.007", "Ga -1.868 1.338 -0.006", "Ga 0.006 -1.383 -2.022", "Ga 0.003 -1.419 2.060", "P 1.895 2.688 1.893", "P 1.897 2.694 -1.900", "P 3.806 0.006 -0.001", "P -1.913 2.705 1.912", "P -1.932 -2.701 -1.901", "P -1.916 2.711 -1.917", "P 1.932 -2.709 -1.903", "P -1.940 -2.711 1.903", "P -3.838 0.000 -0.001", "P 1.938 -2.718 1.905", "P -0.004 0.028 -3.889", "P -0.003 0.026 3.892"]}, "notes_on_the_results": {"doubts": ["The two farthest sites differ by 0.115 eV, or 14% of the largest energy near the fault, so the reference is that uncertain."]}, "run_times": ["r²SCAN relaxation of the perfect crystal, in VASP (2 atoms): 101 s on 16 vCPUs (AMD EPYC).", "a search of a boundary's structures on the learned potential PET-MAD (36 atoms): 53 s on 16 vCPUs (AMD EPYC).", "r²SCAN relaxation of a fault, with single points of it and of the perfect crystal, in VASP (36 atoms): 2,203 s on 32 vCPUs (AMD EPYC).", "a search of a guest's sites and forms on the learned potential PET-MAD (216 atoms): 62 s on 16 vCPUs (AMD EPYC).", "r²SCAN runs of the wide cell without a guest, in VASP, 2 runs (216 atoms): 234 to 2,933 s each on 32 vCPUs (AMD EPYC, Intel Xeon).", "r²SCAN relaxation and single point of a guest at one site, in VASP, 5 runs (215 atoms): 2,714 to 4,554 s each on 32 vCPUs (AMD EPYC).", "HSE06 single points on r²SCAN's structures, in VASP, 3 runs (215 atoms): 2,216 to 2,564 s each on 32 vCPUs (AMD EPYC).", "PBEsol search for the perfect crystal's volume, in VASP (2 atoms): 11 s on 16 vCPUs (AMD EPYC).", "PBEsol single points on r²SCAN's structures, in VASP, 3 runs (215 atoms): 275 to 363 s each on 32 vCPUs (AMD EPYC)."]}